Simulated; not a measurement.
{"subject": "The ideal tensile strength of the Σ9 (221)[1-10] symmetric tilt boundary of Al (fcc), with Cd in place of Al", "series": ["Tensile strength of the Σ9 (221)[1-10] symmetric tilt boundary of Al (fcc) with guests, at 2.1 atoms per nm²", "Tensile strength of grain boundaries of Al (fcc) with Cd"], "method": "Plane-wave PAW DFT in VASP 6.6.1 (our patched build, which its runs name), at 0 K, without vibrations or spin–orbit coupling. A periodic bicrystal is stretched along its boundaries' normal, with its width held at the bulk's and no shear strain, and its atoms are relaxed at each step. The strength is the highest normal stress on that path. r²SCAN, PBEsol and RPBE each have a path of their own, on their own lattice and with their own random shaking. The cell is too small for a crack or a dislocation to start locally, so this is an ideal strength, far above a real one. The cell has 80 sites, is 5.6 Å across at its narrowest, and has two equivalent boundaries about 14 Å apart. Their starting form was proposed by a search on potentials, relaxed by DFT in our DFT code, and scaled to VASP's lattice. Strains count from that clean cell's height. Each boundary has one Cd atom for every 0.48 nm², started at the site that was lowest for it in a wider cell, though another may be lower at this coverage. Whether so much would gather there isn't tested. A large guest's path starts compressed, and that of a small one on a site may start stretched. The clean boundary is pulled in the same cell, which may be wider than its smallest repeat, and so weaker. The steps are of 3% strain, until the stress has fallen by a fifth, or for three steps after its highest. A bicrystal goes on past such a fall while it has slid more than it has opened, and for up to six steps after its highest while its stress is rising again. Two more, of 1.5% and 0.75%, then start from the highest point so far, and from any earlier peak that it fell a fifth from. Each step's start is shaken by 0.02 Å, and relaxed without symmetry, by an optimiser of ours, to 0.008 eV/Å, or until its stress is 30% under the highest. So a stress that is marked as not fully relaxed shows only where we stopped, and might have fallen to nothing. No test for saddles follows, and the highest point usually lies slightly past an instability. The datasets are Al and Cd, the cutoff is 450 eV, and the Gaussian smearing is 0.15 eV. The bicrystal's mesh is 8×5×2. Stresses are corrected for the basis's own (Pulay) stress, which was found from the bulk's energies, and is +0.0 GPa in r²SCAN. The k-points that are listed for the lattice's runs are counted before the crystal's symmetry reduced them. The paths have no spin.", "known_errors": "In our tests, other shaking and a finer k-mesh changed 15 strengths of six boundaries by a median 2%, but one by over 10% (Cu with Bi), and moved Cu's stresses before the peak by up to 9% of its strength, and Al's by about 5%. Merely rerunning an Ir boundary that rearranges changed its strength by up to 12%. Doubling the cell's narrow side lowered the strength of Mo's Σ5 (310) by 11%, and made the Σ3 (111) of Mo and W give way sooner too, but didn't change that of NiAl's Σ5 (310). A second code, our DFT code, with the unstretched cell's height and shear relaxed, gave seven r²SCAN strengths from 5% lower to 0.5% higher. ", "lab_check": "This sort passed its lab check, of the sign of a guest's effect in metals, but with no margin. By the median of two or three boundaries, r²SCAN had the right sign for 36 of 37 pairs of guest and metal that mechanical tests find embrittled, and for 4 of 6 that they find strengthened. Three of those six changes are within 2% of zero, and it wrongly has Th weaken Ir by about 30%. Two more pairs had too few values. Most of the measurements are loose, and the strengths' sizes are unchecked.", "doubts": ["Some of these results are doubtful; see the notes after them."], "the_clean_boundary": {"strain_percent_and_stress_GPa": {"r²SCAN": [[0.0], [6.0], [9.0, 7.7], [12.0, 8.3], [15.0, 8.5], [18.0, 9.3], [19.5, 9.4], [20.25, 7.3], [21.0, 7.5], [24.0, 7.9], [27.0, 8.1], [30.0, 9.2], [33.0, 7.8]], "PBEsol": [[0.0], [6.0], [9.0, 7.0], [12.0, 7.4], [15.0, 8.0], [18.0, 8.8], [21.0, 8.5], [24.0, 9.3], [24.75, 7.9], [25.5, 8.2], [27.0, 6.5, "not fully relaxed"]], "RPBE": [[0.0], [6.0], [9.0, 6.2], [12.0, 6.6], [15.0, 7.2], [18.0, 7.7], [18.75, 7.9], [19.5, 6.6], [21.0, 5.2, "not fully relaxed"]]}, "last_stress_before_it_first_gave_way_GPa": {"PBEsol": 8.8}, "strength_GPa": {"r²SCAN": 9.4, "PBEsol": 9.3, "RPBE": 7.9}, "r²SCAN_at_the_highest_stress": {"mean_sideways_stress_GPa": 8.5, "shear_stress_on_the_plane_GPa": 0.0}, "r²SCAN_structures": {"most_stretched_bond": {"atoms": "Al–Al", "length_A": {"at_0_percent": 2.84, "at_the_highest_stress": 4.24}, "its_nearer_atom_from_a_boundary_A": 2.5}, "roomiest_hole": {"at_0_percent": {"radius_to_the_nearest_nucleus_A": 2.2, "that_atom's_first_distance_from_a_boundary_A": 1}, "at_the_highest_stress": {"radius_to_the_nearest_nucleus_A": 2.4, "that_atom's_first_distance_from_a_boundary_A": 1}, "at_33_percent": {"radius_to_the_nearest_nucleus_A": 2.7, "that_atom's_first_distance_from_a_boundary_A": 1}}, "largest_sideways_slip_between_neighbours_A": {"at_the_highest_stress": 0.6, "at_33_percent": 1.6}}}, "the_boundary_with_Cd": {"strain_percent_and_stress_GPa": {"r²SCAN": [[0.0, -0.8], [2.7], [6.0, 5.1], [9.0, 6.9], [12.0, 7.3], [15.0, 7.8], [18.0, 9.0], [19.5, 9.5], [20.25, 9.7], [21.0, 6.1, "not fully relaxed"]], "PBEsol": [[0.0, -0.2], [2.8], [6.0], [9.0, 6.4], [12.0, 6.8], [15.0, 7.5], [18.0, 8.4], [19.5, 8.9], [20.25, 9.1], [21.0, 7.0], [24.0, 5.5, "not fully relaxed"]], "RPBE": [[0.0], [2.3], [6.0, 4.1], [9.0, 5.5], [12.0, 6.2], [12.75, 5.5], [13.5, 4.7], [15.0, 5.1], [18.0, 4.3, "not fully relaxed"]]}, "strength_GPa": {"r²SCAN": 9.7, "PBEsol": 9.1, "RPBE": 6.2}, "r²SCAN_at_the_highest_stress": {"mean_sideways_stress_GPa": 8.2, "shear_stress_on_the_plane_GPa": 0.2}, "r²SCAN_structures": {"most_stretched_bond": {"atoms": "Al–Al", "length_A": {"at_0_percent": 2.82, "at_the_highest_stress": 4.31}, "its_nearer_atom_from_a_boundary_A": 2.6}, "roomiest_hole": {"at_0_percent": {"radius_to_the_nearest_nucleus_A": 2.2, "that_atom's_first_distance_from_a_boundary_A": 3}, "at_the_highest_stress": {"radius_to_the_nearest_nucleus_A": 2.5, "that_atom's_first_distance_from_a_boundary_A": 1}, "at_21_percent_not_fully_relaxed": {"radius_to_the_nearest_nucleus_A": 3.2, "that_atom's_first_distance_from_a_boundary_A": 1}}, "largest_sideways_slip_between_neighbours_A": {"at_the_highest_stress": 0.8, "at_21_percent_not_fully_relaxed": 1.3}}}, "result": {"strength_GPa": {"r²SCAN": 9.7, "PBEsol": 9.1, "RPBE": 6.2}, "change_from_the_clean_boundary_percent": {"r²SCAN": 3.0, "PBEsol": -2.6, "RPBE": -20.8}, "agreement": "The methods span 36% of the highest strength. In RPBE it's weaker than the clean boundary. In r²SCAN and PBEsol it's within 10% of the clean boundary, which is too close to tell. In PBEsol and RPBE a boundary rearranged before its highest stress, so that comparison is less sure."}, "structure": {"about": "The bicrystal at its highest stress, relaxed in r²SCAN, in Cartesian Å. Its boundaries began near 0.5 and 0.0 of its height.", "cell": [[5.641, 0.0, 0.0], [2.82, 8.461, 0.0], [0.0, 0.0, 32.978]], "atoms": ["Al 7.05 4.42 0.30", "Al 5.66 6.36 2.20", "Al 1.45 0.72 2.17", "Al 5.65 3.30 2.64", "Al 7.08 5.28 4.51", "Al 5.65 -0.42 4.71", "Al 1.42 2.21 5.00", "Al 5.66 4.23 6.80", "Al 7.06 6.90 7.04", "Al 5.65 1.13 7.33", "Al 1.42 3.11 9.14", "Al 5.65 5.79 9.40", "Al 7.06 8.47 9.61", "Al 5.65 2.02 11.47", "Al 1.42 4.66 11.76", "Al 5.66 7.43 11.96", "Al 1.42 0.94 13.82", "Al 5.63 3.52 14.30", "Al 5.63 8.28 16.18", "Al 1.41 3.57 17.09", "Al 5.64 1.61 18.66", "Al 7.05 7.54 18.88", "Al 5.64 4.98 19.24", "Al 1.41 2.94 20.92", "Al 5.64 8.75 21.25", "Al 7.05 6.13 21.60", "Al 5.64 4.10 23.24", "Al 1.41 1.50 23.56", "Al 5.65 7.36 23.91", "Al 7.05 5.33 25.54", "Al 5.64 2.73 25.89", "Al 1.41 0.13 26.22", "Al 5.64 6.55 27.86", "Al 7.05 3.94 28.19", "Al 5.65 1.29 28.54", "Al 7.05 7.71 30.21", "Al 5.65 5.14 30.65", "Al 1.42 2.62 30.79", "Al 5.65 0.66 32.37", "Al 4.26 4.42 0.29", "Al 4.23 0.71 2.22", "Al 2.83 3.26 2.65", "Al 4.23 5.27 4.51", "Al 2.83 -0.48 4.64", "Al 4.24 2.20 5.00", "Al 2.83 4.22 6.86", "Al 4.24 6.91 7.07", "Al 2.83 1.10 7.32", "Al 4.25 3.14 9.15", "Al 2.84 5.80 9.43", "Al 4.24 8.46 9.67", "Al 2.83 2.04 11.47", "Al 4.25 4.71 11.83", "Al 2.82 7.42 11.96", "Al 4.24 0.98 13.82", "Al 2.84 3.52 14.25", "Al 4.24 6.33 14.27", "Al 2.84 8.28 16.17", "Al 4.23 3.51 17.05", "Al 2.82 1.61 18.66", "Al 4.23 7.55 18.81", "Al 2.83 4.99 19.24", "Al 4.23 2.93 20.91", "Al 2.83 8.75 21.26", "Al 4.24 6.14 21.60", "Al 2.82 4.09 23.24", "Al 4.23 1.50 23.55", "Al 2.82 7.36 23.91", "Al 4.23 5.33 25.54", "Al 2.82 2.73 25.90", "Al 4.24 0.14 26.22", "Al 2.82 6.56 27.86", "Al 4.24 3.95 28.20", "Al 2.83 1.30 28.54", "Al 4.24 7.71 30.21", "Al 2.83 5.15 30.58", "Al 4.24 2.62 30.79", "Al 2.83 0.72 32.40", "Cd 7.06 5.98 15.05", "Cd 2.84 6.71 1.43"]}, "notes_on_the_results": {"doubts": ["At its highest point in RPBE the fixed cell also bears a shear stress, of up to 7% of its strength, so grains that were free to slide might give another value.", "In RPBE, the boundary with Cd left its starting form before its highest stress, as neighbours slid by over 1 Å, so that is a rearranged structure's.", "In PBEsol, the clean boundary gave way in part before its highest stress, so that is a rearranged structure's, and may depend much on the steps and the shaking.", "In RPBE, the clean boundary left its starting form before its highest stress, as neighbours slid by over 1 Å, so that is a rearranged structure's."]}, "run_times": ["r²SCAN stresses of the perfect crystal, for its lattice, in VASP (1 atoms): 55 s on 16 vCPUs (AMD EPYC).", "PBEsol stresses of the perfect crystal, for its lattice, in VASP (1 atoms): 21 s on 16 vCPUs (AMD EPYC).", "RPBE stresses of the perfect crystal, for its lattice, in VASP (1 atoms): 25 s on 16 vCPUs (Intel Xeon).", "r²SCAN relaxation in VASP, 24 runs (80 atoms): 1,412 to 12,182 s each on 32 vCPUs (AMD EPYC, Intel Xeon).", "PBEsol relaxation in VASP, 23 runs (80 atoms): 660 to 7,520 s each on 32 vCPUs (AMD EPYC, Intel Xeon).", "RPBE relaxation in VASP, 19 runs (80 atoms): 954 to 10,693 s each on 32 vCPUs (AMD EPYC, Intel Xeon)."]}